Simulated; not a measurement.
{"property": "local vibrational modes of a defect", "host": "rutile SnO₂", "formula": "SnO2", "defect": "an interstitial O", "symbol": "O_i", "charge": "+1", "space_group_of_the_host": "P4_2/mnm", "series": ["Local modes of an interstitial atom in rutile SnO₂", "Local modes of O_i in rutile SnO₂, by charge", "Local modes of O_i(+1) across hosts"], "method": "Every value is calculated by DFT, and not measured, in the plane-wave PAW program VASP 6.6.1, and is in the meta-GGA r²SCAN unless it's under another method's name. The cell has 72 sites, on the lattice of r²SCAN in our DFT code, with one mean-value k-point, a cutoff of 500 eV and the PAW files O_GW_new and Sn_d. Its charge has a uniform background, and its forces no correction for that. Each run began with a rough one in PBEsol, from neutral atoms, whose mismatch in charge can set off a BRMIX warning there. The form and spin that it starts from were the lowest at this charge in HSE06, in a search of many sites, shapes and spins in our DFT code, in which this charge is stable for some Fermi levels. That leaves out states whose carrier spreads into the host's bands. Such a search misses a lower form in about 4% of cases. r²SCAN relaxed that start, and moved the light atom (O#1) by ±0.02 Å along three axes. The other force constants began as the perfect supercell's in r²SCAN, with guessed springs for new bonds. Those that a local mode needs were then calculated, by further moves along it, until at least 95% of it lay along calculated moves. That analysis is by our own code. To compare methods, the screened hybrid HSE06 and the GGAs PBEsol and RPBE were each set to relax the defect in that cell, and to move it there along the highest of those modes, up to three (only the highest of a degenerate set), allowing for a small change in their shape. All keep that one lattice. Each method's own would change its values. There is no dispersion term, spin–orbit coupling, temperature or zero-point expansion of the lattice.", "lab_check": "For modes of heavier atoms, r²SCAN passed a check against 45 measured lines in semiconductors, with none in an oxide. It found no mode for one. Its harmonic values of the rest were 2.0% off on average and 9% at worst, and its changes between defects in one host were 8% off, with the right sign in 269 of the 270 that were over 3%. HSE06 was about 2% off, and PBEsol and RPBE 3 to 4% too low. Over both H and heavier atoms, 45 isotope shifts were 4.6% off. Most of the measured lines were read in abstracts, reviews and tables, and no mode in a gap of the host's bands was among them.", "known_error": "In 95 defects in oxides, nitrides and other crystals with wide gaps, a cell of about twice this size changed local modes by 0.5% on average and 2.6% at most, but for one that relaxed otherwise. A 2×2×2 k-mesh changed those of about 120 defects by 0.2% on average and 3% at most. Harder PAW files at 950 eV changed 115 defects' modes by 0.5% on average and 7% at most. Moving every atom changed three defects' by at most 0.2%. A mode near a band's edge can count as local in one cell and not in another, and one can be missed if it's weakly localised, above all in a gap, or if it lies mostly on a displaced neighbour. Under 1,000 cm⁻¹ HSE06's values, which come from its forces, are now and then rough. ", "definitions": "A local mode here lies outside the perfect crystal's phonon bands (over 1% above their top, or in a gap and 2.5% clear of them), and has at least 30% of its kinetic energy on the light atoms and their neighbours. The defect's other atoms may have modes of their own, which are given apart, and only where they were calculated and lie over 2% above the bands. The point group is that of the atoms within about 3 Å of the defect, to 0.05 Å. Modes that it makes degenerate are given as one, at their mean, since the cell's shape and its k-points can split them, and can lower the point group too. Wavenumbers are harmonic unless they're called anharmonic, and are for each element's commonest isotope. Whether a mode shows in infrared absorption or Raman scattering isn't calculated. A light atom's force constants and own wavenumbers are with every other atom held, along its three principal axes, and aren't lines of a spectrum. Its quartiles are those of the wavenumbers among which its kinetic energy along that axis is shared once all atoms move. Inside the host's bands these are rough, since they rest mostly on the perfect crystal's force constants, and are no sharp lines. A small v is a vacancy.", "notes": ["The perfect host's force constants were calculated with the PAW file Sn_d_GW in place of Sn_d.", "In the search this charge was not stable in r²SCAN, so it may not occur in equilibrium.", "PBEsol has no value for a mode that may mix strongly with others in that method, or that it found unstable.", "RPBE has no values, as by our test it relaxed to another structure, or put the unpaired electrons elsewhere."], "structure_in_r²SCAN": {"shape": "One O lies 0.73 Å from a 3-fold site of O, with 1 O at 1.34 Å and 2 Sn at 2.10 to 2.33 Å. Of the host's other atoms, these have drawn apart: Sn–O from 2.07 to 2.86 Å.", "point_group": "C1, but within 0.15 Å of C2", "atoms_Å": {"O#1": "0.000 0.000 0.000", "O#2": "-0.582 0.516 1.086", "Sn#3": "0.886 1.503 -1.167", "Sn#4": "-1.891 -1.246 0.570", "O#5": "-0.917 -2.144 -1.036"}, "largest_force_left_eV/Å": 0.009}, "electrons_in_r²SCAN": {"net_spin_μB": 1, "moments_in_the_atoms'_spheres_μB": {"O#1": 0.4, "O#2": 0.38}, "least_gap_within_one_spin_at_the_k_point_eV": 0.68, "energies_of_other_net_spins_above_it_unrelaxed_eV": {"3 μB": 2.99}}, "top_of_the_host's_phonon_bands_in_r²SCAN": "774 cm⁻¹, from the force constants of a perfect cell of 120 sites. Those lack the long-range field of the longest longitudinal optical waves, which may lie higher, or in a gap. Without that field a gap among the optical bands can also close, and a mode in it then isn't listed.", "local_modes": [{"r²SCAN_wavenumber_cm⁻¹": 1145, "degeneracy": 1, "lies": "48% above the host's phonon bands", "motion": "It mainly stretches O#2–O#1.", "shares_of_its_kinetic_energy": {"O#1": 0.5, "O#2": 0.5}, "moves_for_a_longest_of_1": {"O#1": "0.45 -0.32 -0.84", "O#2": "-0.38 0.40 0.83"}, "changes_of_bonds_with_those_moves": {"O#1–O#2": 1.99, "O#1–Sn#3": -0.42, "O#1–Sn#4": 0.41}, "direction_of_O#1's_move": "33° from the c axis", "isotopes_in_r²SCAN": [{"change": "¹⁸O in place of ¹⁶O at O#1", "wavenumber_cm⁻¹": 1113, "shift_cm⁻¹": -32.1}, {"change": "¹⁸O in place of ¹⁶O at O#2", "wavenumber_cm⁻¹": 1113, "shift_cm⁻¹": -32.0}], "by_method_cm⁻¹": {"r²SCAN": 1145, "HSE06": 1335, "PBEsol": 1073, "r²SCAN on a shifted 2×2×2 k-mesh": 1154}, "methods'_range_as_%_of_their_mean": 22.2}, {"r²SCAN_wavenumber_cm⁻¹": 416, "degeneracy": 1, "lies": "in the gap between the host's phonon bands, from 390 to 452 cm⁻¹", "shares_of_its_kinetic_energy": {"O#2": 0.41, "O#1": 0.31, "O#5": 0.08, "Sn#3": 0.03}, "moves_for_a_longest_of_1": {"O#1": "-0.29 -0.82 0.05", "O#2": "0.87 0.48 0.06", "Sn#3": "0.02 0.08 -0.03", "Sn#4": "-0.04 -0.01 0.05", "O#5": "0.30 0.20 -0.25"}, "changes_of_bonds_with_those_moves": {"O#1–Sn#3": 0.83, "O#1–Sn#4": -0.64}, "direction_of_O#1's_move": "86° from the c axis", "isotopes_in_r²SCAN": [{"change": "¹⁸O in place of ¹⁶O at O#1", "wavenumber_cm⁻¹": 407, "shift_cm⁻¹": -8.7}, {"change": "¹⁸O in place of ¹⁶O at O#2", "wavenumber_cm⁻¹": 404, "shift_cm⁻¹": -11.5}], "by_method_cm⁻¹": {"r²SCAN": 416, "HSE06": 422, "r²SCAN on a shifted 2×2×2 k-mesh": 413}, "methods'_range_as_%_of_their_mean": 1.5}], "light_atoms_in_r²SCAN": [{"atom": "O#1", "neighbours_Å": {"O#2": 1.335, "Sn#3": 2.099, "Sn#4": 2.335}, "principal_axes": [{"axis": "0.43 -0.31 -0.84", "force_constant_eV/Å²": 40.2, "own_wavenumber_cm⁻¹": 827, "quartiles_cm⁻¹": [250, 670, 1150]}, {"axis": "-0.46 -0.88 0.09", "force_constant_eV/Å²": 11.6, "own_wavenumber_cm⁻¹": 445, "quartiles_cm⁻¹": [420, 450, 470]}, {"axis": "0.78 -0.35 0.53", "force_constant_eV/Å²": 2.07, "own_wavenumber_cm⁻¹": 187, "quartiles_cm⁻¹": [70, 140, 210]}]}], "bonds_by_method_Å": {"O#1–O#2": {"r²SCAN": 1.335, "HSE06": 1.298, "PBEsol": 1.348, "r²SCAN on a shifted 2×2×2 k-mesh": 1.335}}, "host_crystal": {"primitive_cell_Å": ["0.0000 0.0000 3.2007", "4.7596 0.0000 0.0000", "0.0000 4.7596 0.0000"], "supercell_matrices": {"72 sites": [[-3, 0, 0], [1, -2, 0], [0, 1, 2]]}}, "run_times": ["r²SCAN relaxation, force constants and local modes, in VASP, in the small cell (73 atoms): 3,357 s on 16 vCPUs (Intel Xeon).", "HSE06 relaxation and displacements, in VASP, in the small cell (73 atoms): 4,791 s on 32 vCPUs (Intel Xeon).", "PBEsol relaxation and displacements, in VASP, in the small cell (73 atoms): 1,776 s on 16 vCPUs (AMD EPYC).", "RPBE relaxation and displacements, in VASP, in the small cell (73 atoms): 1,589 s on 16 vCPUs (AMD EPYC).", "r²SCAN relaxation and displacements, in VASP, in the small cell, on a 2×2×2 k-mesh (73 atoms): 3,635 s on 32 vCPUs (Intel Xeon).", "r²SCAN single point at another spin, in VASP, in the small cell (73 atoms): 141 s on 16 vCPUs (Intel Xeon)."]}